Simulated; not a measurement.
{"capacitor": "A film of polar (Pca2₁) Hf₀.₅Zr₀.₅O₂ (001), 8 cation planes thick, at the polar bulk's lattice, between Ti-ended TiN(111) electrodes, polarised upwards, with one added O atom in the top electrode", "model": "It's a periodic stack at 0 K, which starts as one domain with abrupt, coherent interfaces, though the search may move their outermost anions. One slab of the electrode joins the film's top to the next image's bottom, which shorts the capacitor. The cell's area is 79.2 Å², each plane has 6 of the film's cations, and the electrodes are strained onto it. The alloy is one ordered arrangement, with the same composition in every layer, so its gap can differ from a random alloy's. Unless a change is named, the film starts stoichiometric, with each face ending in half of a plane of O, one for each outermost cation. Polarisation is counted from the cubic fluorite's, with every O kept between its two planes of cations.", "method": "Plane-wave PAW DFT in VASP 6.6.1 at 520 eV, with 2 irreducible k-points, Gaussian smearing of 0.15 eV and no spin. For each face the learned potential PET-MAD proposed structures, from a basin-hopping search of the registry and the outermost atoms' places, at one orientation of the electrode. Where it found several low ones, they were ranked by three DFT steps each, in a film of 6 cation planes whose middle was held as in the bulk. The whole stack's atoms and its third cell vector were then relaxed in r²SCAN+rVV10, with PET-MAD proposing the steps. Every other method is a single point on that structure. In that relaxed stack PET-MAD tried 24 places for the atom. After three DFT steps its best starts had 0.02 eV and 0.00 eV over the one that was relaxed in r²SCAN+rVV10, as a neutral cell. The defect repeats every 79 Å² (1.3×10¹⁴ cm⁻²), with its nearest image 5.2 Å away. A defect can trade electrons with the electrodes, and a charged one is then a sheet of charge, which can cost more than a dilute one would. The O comes from O₂ at 0 K, with no zero-point energy or correction of the molecule's binding. Where atoms took each other's sites, the defect is given where it ended. The bands' shifts are those of the electrostatic potential at the cations. A barrier is the distance from the Fermi level to the film's band edge, extrapolated to its outermost cations along the straight line of the electrostatic potential at its middle's atoms, whose slope is the field. In a polar (001) fluorite that line is fitted with a tail from each face, which falls to 31% a plane, so its field is the one that the middle would have without the faces' distortions. r²SCAN+rVV10's edges are those of a crystal that repeats the film's middle, on a Γ-centred mesh and without spin–orbit coupling. A layer's offset is null where it lacks a fifth or more of the bulk's anions.", "known_errors": "These energies have no measured values to be checked against. Faces of nearly the same energy can have very different barriers, and the search can miss a lower one. Between HfO₂, Hf₀.₅Zr₀.₅O₂ and ZrO₂ on one electrode, beyond the usual shift between those films, 30% of the barriers differed by over 0.25 eV (14% of their mean), and the worst by 2.5 eV, which can reverse the change on switching. So such a difference may come from the face that was found, and not from the film or electrode.", "numerical_checks": "The relaxation took 10 DFT points, and left a largest force of 0.026 eV/Å. A single point with spin ended with moments of up to 0.27 µB, on Ti, and an energy 0.068 eV a cell lower.", "doubts": ["Some of these results are doubtful; see the notes after them."], "the_film's_bulk": {"lattice": "stress-free", "atoms_in_its_cell": 12, "that_cell's_r²SCAN+rVV10_edges_A": [5.245, 5.035, 5.057], "angles_deg": [90.0, 90.0, 90.0], "gaps_eV": {"r²SCAN+rVV10": 4.59, "PBEsol": 4.03, "LDA": 3.97, "RPBE": 4.14, "TASK": 5.33, "HSE06": 5.75}, "the_polar_phase's_r²SCAN+rVV10_polarisation_across_the_film_uC_per_cm2": 54.7, "its_PBEsol_optical_permittivity": 5.22}, "the_electrodes": {"crystal": "rock-salt TiN", "face": "Ti-ended TiN(111)", "r²SCAN+rVV10_bulk_a_b_c_A": [4.222, 4.222, 4.222], "principal_strains_to_fit_the_film_percent": [1.4, 1.2], "atomic_planes": 7, "atoms_in_its_first_plane": {"Ti": 10}}, "without_the_defect": {"outcome": "It stays polar, with 90% of the bulk's polarisation across its middle, though at a face it became distorted.", "r²SCAN+rVV10_barriers_at_the_bottom_and_top_eV": {"for_electrons": [0.93, 0.39], "for_holes": [3.65, 4.19]}, "r²SCAN+rVV10_upward_field_MV_per_cm": -3.1}, "r²SCAN+rVV10_surroundings": {"the_moved_or_added_atom": {"height_above_the_bottom_cation_plane_A": 21.15, "its_nearest_atoms_A": "Ti 2.10; Ti 2.21; Ti 2.22; Ti 2.23; Ti 2.25; Ti 2.28; O 2.88; N 2.94", "Bader_charge_e": -1.46, "depth_past_the_electrode's_first_plane_of_metal_A": 1.07}, "electrons_that_the_electrode's_own_atoms_gain_at_the_bottom_and_top_by_Bader": [0.08, -0.71], "cation_planes_from_the_bottom": {"height_A": [0.0, 2.49, 5.03, 7.56, 10.09, 12.63, 15.14, 17.46], "cations'_offset_above_their_layer's_anions_A": [null, 0.25, 0.26, 0.26, 0.26, 0.26, 0.18, null], "that_offset_in_the_bulk_A": [0.29, 0.29, 0.29, 0.29, 0.29, 0.29, 0.29, 0.29], "states_at_the_Fermi_level_per_eV_and_cation": [0.23, 0.014, 0.002, 0.00033, 0.0011, 0.015, 0.055, 0.26], "cations'_mean_Bader_charge_e": [2.19, 2.67, 2.67, 2.67, 2.67, 2.64, 2.54, 2.08], "that_offset_without_the_defect_A": [null, 0.25, 0.26, 0.26, 0.26, 0.26, 0.18, null], "the_defect's_shift_of_the_bands_against_the_Fermi_level_eV": [-0.01, -0.02, -0.02, -0.02, -0.02, -0.02, 0.0, -0.03]}}, "r²SCAN+rVV10_structure": {"formula": "O97Hf24Zr24Ti40N30", "cell_A": [[5.245, 0.0, 0.0], [0.005, 15.105, 0.0], [0.91, -7.695, 29.948]], "only_these_atoms_are_printed": "those within 4.5 Å of the defect"}, "notes_on_the_results": {"doubts": ["Atoms near the defect ended up to 2.9 Å from their sites, so the energy includes their moving, and it may be spread over several sites."]}, "run_times": ["r²SCAN+rVV10 relaxation of the film's bulk crystal in VASP (12 atoms): 974 s on 32 vCPUs (AMD EPYC).", "r²SCAN+rVV10, PBEsol, LDA, RPBE, TASK band edges of the film's bulk crystal in VASP (12 atoms): 110 s on 32 vCPUs (AMD EPYC).", "HSE06 band edges of the film's bulk crystal in VASP (12 atoms): 2,856 s on 32 vCPUs (AMD EPYC).", "r²SCAN+rVV10 Berry phases and PBEsol optical permittivity of the film's bulk crystal in VASP (12 atoms): 1,084 s on 32 vCPUs (AMD EPYC).", "r²SCAN+rVV10 relaxation of an electrode's bulk crystal in VASP (8 atoms): 752 s on 16 vCPUs (AMD EPYC).", "r²SCAN+rVV10 relaxation and single points of a molecule in VASP (2 atoms): 313 s on 16 vCPUs (AMD EPYC).", "search for an interface's structure with the learned potential PET-MAD, 2 runs (142 atoms): 795 to 835 s each on 32 vCPUs (AMD EPYC).", "first relaxation of a capacitor with the learned potential PET-MAD, 8 runs (178 to 214 atoms): 18 to 47 s each on 8 vCPUs (AMD EPYC, Intel Xeon).", "r²SCAN+rVV10 relaxation of a capacitor in VASP, with steps from PET-MAD, 12 runs (178 to 215 atoms): 3,230 to 9,263 s each on 32 vCPUs (AMD EPYC, Intel Xeon).", "search for a defect's site with the learned potential PET-MAD (214 atoms): 157 s on 32 vCPUs (Intel Xeon).", "r²SCAN+rVV10 single point of a capacitor in VASP, with Bader charges by critic2, 2 runs (214 to 215 atoms): 2,261 to 2,504 s each on 32 vCPUs (AMD EPYC).", "PBEsol, LDA, RPBE single points of a capacitor in VASP, 2 runs (214 to 215 atoms): 2,857 to 3,138 s each on 32 vCPUs (AMD EPYC, Intel Xeon).", "PBEsol single point of a capacitor in VASP, 2 runs (214 to 215 atoms): 3,536 to 3,866 s each on 32 vCPUs (AMD EPYC, Intel Xeon).", "r²SCAN+rVV10 single point of a capacitor with spin in VASP, 2 runs (214 to 215 atoms): 5,934 to 7,751 s each on 32 vCPUs (AMD EPYC).", "TASK single point of a capacitor in VASP (214 atoms): 1,863 s on 32 vCPUs (AMD EPYC).", "r²SCAN+rVV10 band edges and Berry phase of a crystal that repeats the film's middle in VASP (12 atoms): 80 s on 32 vCPUs (AMD EPYC)."]}